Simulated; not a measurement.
{"series": "Adsorption of CO on H-ended (100) faces, beyond DFT", "what_changes": "the semiconductor", "about": "These values are gathered from the members' own records, and the series may have further members that aren't given here. A pair of members is compared in the methods that have both. The methods disagree on it if two put it in opposite orders, each by more than any stated margin, and it's otherwise too close to tell if one is within that margin. Signs are counted likewise. A percentage is null where the mean size is within the margin. Agreement between methods doesn't show that they're right.", "quantities": [{"quantity": "adsorption energy, in eV", "methods_and_checks": ["Plane-wave PAW DFT, with one adsorbate in a periodic slab's cell. A learned potential proposed the poses, r²SCAN+rVV10 relaxed the best, and the other functionals took its lowest structure, which they relaxed again on metals and left as it was elsewhere, so another form may be lower in them. Each value is for the lowest structure found in which the adsorbate stays whole, counted from the clean slab and the free adsorbate, and is negative for binding. A member that reacted in every start, or in effect in its lowest structure, is missing. Reactions weren't searched for and no barrier was calculated, so a member with no remark on a lower product may be only metastable too. Members can also differ in their cell, as each one's coverage shows, and unlike surfaces in their slab's thickness and in how fully they're ended. The methods beyond DFT are single points on r²SCAN+rVV10's structures. The RPA takes the whole slab and PBEsol's orbitals, and rSE adds renormalised single excitations. A CCSD(T)-corrected value is RPA+rSE's on the slab, or failing that r²SCAN+rVV10's, plus CCSD(T)'s difference from it on a capped cluster."], "members": [{"member": "Si(100)-(2×1), with one H on each dimer atom", "note": "0.8 per nm²; no bond to the surface; the search also met a lower product of a reaction, at -0.31 eV in r²SCAN+rVV10; in r²SCAN+rVV10 its class is unchecked against measurements; in CCSD(T) its class is unchecked against measurements", "CCSD(T)-corrected": -0.13, "RPA+rSE": -0.13, "RPA": -0.05, "r²SCAN+rVV10": -0.15, "rev-vdW-DF2": -0.14, "RPBE-D3": -0.12, "HSE06-D3": -0.2, "ωB97M-V": -0.19}, {"member": "Si₀.₅Ge₀.₅(100)-(2×1), with one H on each dimer atom", "note": "0.8 per nm²; no bond to the surface; the search also met a lower product of a reaction, at -0.23 eV in r²SCAN+rVV10; in r²SCAN+rVV10 its class is unchecked against measurements; in RPA+rSE its class is unchecked against measurements; a value beyond DFT has a doubt", "RPA+rSE": -0.14, "RPA": -0.07, "r²SCAN+rVV10": -0.16, "rev-vdW-DF2": -0.14, "RPBE-D3": -0.14, "HSE06-D3": -0.21, "ωB97M-V": -0.19}], "agreement": {"margin": 0.05, "all methods": {"on_each_member's_sign": {"agree": 1, "disagree": 0, "too_close_to_tell": 1}, "on_each_pair's_order": {"agree": 0, "disagree": 0, "too_close_to_tell": 1}}, "RPA against RPA+rSE": {"on_each_member's_sign": {"agree": 1, "disagree": 0, "too_close_to_tell": 1}, "on_each_pair's_order": {"agree": 0, "disagree": 0, "too_close_to_tell": 1}, "mean_difference": 0.075, "mean_absolute_difference_as_percent_of_the_mean_size": 55.6, "mean_absolute_difference_in_changes_between_members_as_percent_of_their_mean_size": null}, "r²SCAN+rVV10 against RPA+rSE": {"on_each_member's_sign": {"agree": 2, "disagree": 0}, "on_each_pair's_order": {"agree": 0, "disagree": 0, "too_close_to_tell": 1}, "mean_difference": -0.02, "mean_absolute_difference_as_percent_of_the_mean_size": 14.8, "mean_absolute_difference_in_changes_between_members_as_percent_of_their_mean_size": null}, "rev-vdW-DF2 against RPA+rSE": {"on_each_member's_sign": {"agree": 2, "disagree": 0}, "on_each_pair's_order": {"agree": 0, "disagree": 0, "too_close_to_tell": 1}, "mean_difference": -0.005, "mean_absolute_difference_as_percent_of_the_mean_size": 3.7, "mean_absolute_difference_in_changes_between_members_as_percent_of_their_mean_size": null}, "RPBE-D3 against RPA+rSE": {"on_each_member's_sign": {"agree": 2, "disagree": 0}, "on_each_pair's_order": {"agree": 0, "disagree": 0, "too_close_to_tell": 1}, "mean_difference": 0.005, "mean_absolute_difference_as_percent_of_the_mean_size": 3.7, "mean_absolute_difference_in_changes_between_members_as_percent_of_their_mean_size": null}, "HSE06-D3 against RPA+rSE": {"on_each_member's_sign": {"agree": 2, "disagree": 0}, "on_each_pair's_order": {"agree": 0, "disagree": 0, "too_close_to_tell": 1}, "mean_difference": -0.07, "mean_absolute_difference_as_percent_of_the_mean_size": 51.9, "mean_absolute_difference_in_changes_between_members_as_percent_of_their_mean_size": null}, "ωB97M-V against RPA+rSE": {"on_each_member's_sign": {"agree": 2, "disagree": 0}, "on_each_pair's_order": {"agree": 0, "disagree": 0, "too_close_to_tell": 1}, "mean_difference": -0.055, "mean_absolute_difference_as_percent_of_the_mean_size": 40.7, "mean_absolute_difference_in_changes_between_members_as_percent_of_their_mean_size": null}}}]}